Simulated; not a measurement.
{"material": "Pnma Ca₃AsN(110) on I4₁/amd HfSiO₄(100)", "family": "junctions of semiconductors and insulators", "design": {"substrate": "HfSiO4", "film": "Ca3AsN", "fit": 1}, "method": "One abrupt interface between two stoichiometric slabs in vacuum, at 0 K, with the film strained to the substrate. Indices are on the axes of each space group's standard setting. Each crystal was relaxed beforehand in r²SCAN+rVV10 in VASP. The learned potential PET-MAD ranked its faces and endings, and with D3 chose the arrangement, and but for magnetic metals and some other magnets set the film's thinning and inner displacements and each slab's far face, which DFT holds as they are. r²SCAN+rVV10 in our DFT code (PAW, 480 eV, dipole correction) relaxed up to 6 Å on each side of the interface, and the same atoms of each slab alone, for up to three pairs of endings. The values are those of the pair with the highest work of separation less the cost of its two cuts, which is the potential's less what the bare slabs gain in DFT. Band edges are those of the unstrained bulk crystals in HSE06, plus any spin–orbit shift from r²SCAN in VASP, lined up by the atoms' potentials in each slab's middle, and followed to the interface along any field there.", "check_against_measurements": {"summary": "The valence offsets were compared with published measurements on 103 pairs, whatever face was measured, and the conduction offsets on 40, many of them derived from measured gaps. They were 0.91 and 0.93 eV off (root mean square). Half of the valence offsets were within 0.38 eV, but 19 missed by over 1 eV, and the worst by 3.9 eV. Sorted afterwards, those with a face that is said to be made neutral by a partly filled plane, or with a warning of a field, did no better than predicting no change, and those with a gap of over 6 eV were about 1.2 eV off. The work and the dipole are unchecked. About a fifth of the library was added after this comparison: most of its magnets, ordered alloys and semimetals, every crystal of over 24 atoms, and those with Pr, Nd or a noble gas.", "properties": {"valence offset": {"bar": "missed, with a mean error in a change of 0.92 eV, against a bar of 0.35 and 1.76 for predicting no change", "least_change_taken_as_resolved": "0.95 eV"}, "conduction offset": {"bar": "missed, with a mean error in a change of 0.70 eV, against a bar of 0.35 and 1.42 for predicting no change", "least_change_taken_as_resolved": "0.95 eV"}}}, "warnings": ["Nothing tests how far the two crystals would react in time, or whether this interface could be grown. Other faces, endings or oxygen contents can give very different values."], "caution": "Some of these results are doubtful; see the notes after them.", "substrate": {"formula": "HfSiO4", "space_group": "I4_1/amd", "lattice_lengths_A": [6.557, 6.557, 5.963], "face": "(100)", "cells_in_the_ending": 1, "outer_planes_before_relaxing": "O₂, Hf₂Si₂O₄ at 1.2 Å, O₂ at 2.4 Å", "on_the_relaxed_bare_face": "each element's outermost atom lies at a depth of 0.0 Å for O, 1.1 Å for Si and 1.2 Å for Hf", "hse06_gap_eV": 7.29, "r2scan_rvv10_gap_without_spin_orbit_coupling_eV": 6.06, "spin_orbit_coupling_included": true, "bare_ionisation_energy_eV": 9.15, "bare_electron_affinity_eV": 1.86}, "film": {"formula": "Ca3AsN", "space_group": "Pnma", "lattice_lengths_A": [6.69, 9.496, 6.699], "face": "(110)", "cells_in_the_ending": 1, "outer_planes_before_relaxing": "Ca₃As, N₂ at 1.4 Å, Ca₄As at 2.7 Å, Ca₂As at 2.9 Å (the cut goes through a plane of Ca₆As₂, and leaves it partly filled, with Ca₃As)", "on_the_relaxed_bare_face": "each element's outermost atom lies at a depth of 0.0 Å for Ca, 0.0 Å for As and 1.2 Å for N", "note": "The lattice lengths are the unstrained crystal's, and the bare levels the strained film's.", "hse06_gap_eV": 1.63, "r2scan_rvv10_gap_without_spin_orbit_coupling_eV": 1.2, "spin_orbit_coupling_included": true, "bare_ionisation_energy_eV": 2.64, "bare_electron_affinity_eV": 1.0}, "fit": "1 cell of Ca₃AsN(110) on 2 of HfSiO₄(100), with [001] along [010], in 78.2 Å² and 234 atoms; the film is strained by +2.7% and −2.1% in the plane and +0.1% along its normal", "values": {"valence_offset_eV": 5.55, "conduction_offset_eV": -0.11, "work_of_separation_J_per_m2": 1.01, "shortest_distance_across_A": 2.37, "interface_dipole_eV": -0.97, "alignment": "between types I and II, as the two conduction edges are nearly level"}, "standard_errors": {}, "definitions": {"valence_offset_eV": "The film's valence edge less the substrate's.", "conduction_offset_eV": "The film's conduction edge less the substrate's.", "work_of_separation_J_per_m2": "The energy to part the interface into two relaxed slabs, with the film still strained.", "shortest_distance_across_A": "The shortest distance between an atom of the substrate and one of the film.", "interface_dipole_eV": "How far joining raises the film's levels against the substrate's, from where a common vacuum level puts them."}, "search": ["the learned potential PET-MAD, with D3's dispersion, relaxed 32 placings of 2 pairs of endings, and has a work of separation of 1.25 J/m² for this one", "HfSiO₄ ends, before relaxing and in one cell of its face, in O₂, Hf₂Si₂O₄ at 1.2 Å, O₂ at 2.4 Å", "Ca₃AsN ends, before relaxing and in one cell of its face, in Ca₃As, N₂ at 1.4 Å, Ca₄As at 2.7 Å, Ca₂As at 2.9 Å (the cut goes through a plane of Ca₆As₂, and leaves it partly filled, with Ca₃As)"], "other_endings": ["in the same DFT with Ca₃AsN ending in Ca₂As, Ca at 0.3 Å, N₂ at 1.4 Å, Ca₄As at 2.7 Å (the cut goes through a plane of Ca₅As₂, and leaves it partly filled, with Ca₂As), which ranks 0.20 J/m² behind: valence offset +5.14 eV, conduction offset −0.52 eV, dipole −1.49 eV and work of separation 0.89 J/m², with a bare ionisation energy of 2.53 eV for Ca₃AsN and Ca–O nearest across (its joined cell's furthest atom, of Ca, moved 0.75 Å; less sure, for states deep in a bare slab's gap and a rearranged bare slab)"], "bonding": "shortest distance across 2.37 Å (Ca–O, the film's atom first); contacts within 1.17 times their covalent radii and 0.7 Å of both atoms' shortest: Ca–O 7.7 per nm² at 2.37–2.56 Å, As–Hf 1.3 per nm² at 2.63 Å", "structure": {"cell_A": [[0.0, 6.557, 0.0], [-11.925, 0.0, 0.0], [0.0, 0.0, 60.48]], "symbols": "O O Hf Hf Si Si O O O O O O O O Hf Hf Si Si O O O O O O O O Hf Hf Si Si O O O O O O O O Hf Hf Si Si O O O O O O O O Hf Hf Si Si O O O O O O O O Hf Hf Si Si O O O O O O O O Hf Hf Si Si O O O O O O O O Hf Hf Si Si O O O O O O O O Hf Hf Si Si O O O O O O O O Hf Hf Si Si O O O O O O O O Hf Hf Si Si O O O O O O O O Hf Hf Si Si O O O O O O Ca Ca As Ca N N Ca As Ca Ca Ca Ca As Ca N N Ca As Ca Ca Ca Ca As Ca N N Ca As Ca Ca Ca Ca As Ca N N Ca As Ca Ca Ca Ca As Ca N N Ca As Ca Ca Ca Ca As Ca N N Ca As Ca Ca Ca Ca As Ca N N Ca As Ca Ca Ca Ca As Ca N N Ca As Ca Ca Ca Ca As Ca N N Ca As Ca Ca", "substrate_atoms": 144, "positions_from_the_learned_potential_A": [[-1.24, 3.28, 7.9], [-0.25, 0.0, 7.9], [-4.54, 6.56, 9.13], [-2.91, 3.28, 9.13], [-6.0, 3.28, 8.95], [-1.46, 6.55, 8.95], [-4.85, 2.09, 8.95], [-2.6, 1.18, 8.95], [-4.85, 4.46, 8.95], [-2.6, 5.37, 8.95], [-0.48, 6.56, 10.3], [-1.02, 3.28, 10.3], [-4.08, 6.56, 11.15], [-3.38, 3.28, 11.15], [-1.47, 3.28, 12.35], [-5.98, 6.56, 12.35], [-2.99, 6.56, 12.36], [-4.46, 3.28, 12.36], [-1.92, 5.34, 12.36], [-5.53, 4.49, 12.37], [-1.92, 1.21, 12.36], [-5.54, 2.06, 12.37], [-3.4, 3.28, 13.58], [-4.06, 6.56, 13.58], [-1.08, 3.28, 14.43], [-0.41, 6.56, 14.43], [-4.47, 6.56, 15.64], [-2.98, 3.28, 15.64], [-5.96, 3.28, 15.64], [-1.49, 6.56, 15.64], [-4.89, 2.07, 15.64], [-2.57, 1.21, 15.64], [-4.89, 4.49, 15.64], [-2.57, 5.34, 15.64], [-0.41, 0.0, 16.86], [-1.08, 3.28, 16.86], [-4.06, 6.56, 17.71], [-3.4, 3.28, 17.71], [-1.49, 3.28, 18.92], [-5.96, 6.56, 18.92], [-2.98, 6.56, 18.92], [-4.47, 3.28, 18.92], [-1.9, 5.34, 18.92], [-5.55, 4.49, 18.92], [-1.9, 1.21, 18.92], [-5.55, 2.07, 18.92], [-3.4, 3.28, 20.13], [-4.06, 6.56, 20.13], [-1.08, 3.28, 20.99], [-0.41, 6.56, 20.99], [-4.45, 0.01, 22.14], [-2.98, 3.28, 22.2], [-5.95, 3.28, 22.17], [-1.51, 0.0, 22.16], [-4.9, 2.06, 22.21], [-2.57, 1.21, 22.19], [-4.91, 4.5, 22.23], [-2.56, 5.35, 22.22], [-0.43, 0.04, 23.4], [-1.09, 3.25, 23.48], [-4.06, 0.05, 24.28], [-3.47, 3.25, 24.28], [-1.54, 3.3, 25.67], [-5.92, 0.0, 25.37], [-3.03, 0.03, 25.56], [-4.49, 3.27, 25.53], [-1.91, 5.39, 25.52], [-5.63, 4.46, 25.56], [-1.9, 1.21, 25.63], [-5.62, 2.08, 25.6], [-3.41, 3.37, 26.7], [-4.19, 6.48, 26.7], [-7.2, 3.28, 7.9], [-6.21, 0.0, 7.9], [-10.51, 6.56, 9.13], [-8.87, 3.28, 9.13], [-0.04, 3.28, 8.95], [-7.42, 6.55, 8.95], [-10.82, 2.09, 8.95], [-8.56, 1.18, 8.95], [-10.82, 4.46, 8.95], [-8.56, 5.37, 8.95], [-6.44, 6.56, 10.3], [-6.98, 3.28, 10.3], [-10.04, 6.56, 11.15], [-9.34, 3.28, 11.15], [-7.43, 3.28, 12.35], [-0.02, 6.56, 12.35], [-8.95, 6.56, 12.36], [-10.43, 3.28, 12.36], [-7.88, 5.34, 12.36], [-11.5, 4.49, 12.37], [-7.88, 1.21, 12.36], [-11.5, 2.06, 12.37], [-9.36, 3.28, 13.58], [-10.02, 6.56, 13.58], [-7.04, 3.28, 14.43], [-6.38, 6.56, 14.43], [-10.43, 6.56, 15.64], [-8.94, 3.28, 15.64], [-11.92, 3.28, 15.64], [-7.45, 6.56, 15.64], [-10.85, 2.07, 15.64], [-8.53, 1.21, 15.64], [-10.85, 4.49, 15.64], [-8.53, 5.34, 15.64], [-6.38, 0.0, 16.86], [-7.04, 3.28, 16.86], [-10.02, 6.56, 17.71], [-9.36, 3.28, 17.71], [-7.45, 3.28, 18.92], [-11.92, 6.56, 18.92], [-8.94, 6.56, 18.92], [-10.43, 3.28, 18.92], [-7.87, 5.34, 18.92], [-11.51, 4.49, 18.92], [-7.87, 1.21, 18.92], [-11.51, 2.07, 18.92], [-9.36, 3.28, 20.13], [-10.02, 6.56, 20.13], [-7.04, 3.28, 20.99], [-6.38, 6.56, 20.99], [-10.43, 0.0, 22.15], [-8.98, 3.28, 22.14], [-0.04, 3.28, 22.23], [-7.46, 6.56, 22.17], [-10.86, 2.07, 22.22], [-8.53, 1.22, 22.2], [-10.87, 4.49, 22.24], [-8.53, 5.34, 22.21], [-6.41, 0.01, 23.42], [-7.03, 3.27, 23.41], [-9.99, 0.02, 24.26], [-9.36, 3.24, 24.27], [-7.5, 3.27, 25.36], [-0.02, 6.54, 25.34], [-8.98, 6.55, 25.53], [-10.42, 3.3, 25.5], [-7.86, 5.36, 25.59], [-11.5, 4.5, 25.42], [-7.88, 1.2, 25.65], [-11.46, 2.04, 25.65], [-9.31, 3.34, 26.71], [-10.11, 6.49, 26.69], [-0.9, 0.01, 52.57], [-3.47, 2.34, 52.38], [-0.82, 3.49, 52.52], [-9.98, 2.5, 52.58], [-2.73, 0.47, 51.37], [-8.88, 3.68, 51.23], [-7.86, 5.53, 50.64], [-4.87, 3.54, 49.97], [-2.25, 4.97, 50.19], [-10.83, 4.06, 50.05], [-4.67, 0.49, 49.91], [-1.43, 1.79, 49.9], [-10.65, 0.54, 50.07], [-7.78, 2.34, 49.82], [-0.89, 3.71, 48.65], [-6.82, 0.33, 48.84], [-5.94, 5.05, 47.63], [-2.93, 0.36, 47.37], [-0.24, 5.53, 47.38], [-8.88, 0.16, 47.5], [-2.89, 3.45, 47.34], [-11.53, 2.25, 47.29], [-8.76, 3.63, 47.27], [-5.87, 1.82, 47.1], [-10.83, 0.39, 45.99], [-4.86, 3.67, 45.99], [-3.86, 5.51, 44.89], [-0.96, 3.7, 44.71], [-10.12, 5.09, 44.7], [-6.87, 3.87, 44.65], [-0.87, 0.6, 44.6], [-9.55, 1.81, 44.55], [-6.79, 0.42, 44.54], [-3.89, 2.23, 44.36], [-8.85, 3.67, 43.26], [-2.89, 0.39, 43.26], [-1.88, 5.1, 42.15], [-10.91, 0.36, 41.97], [-8.14, 5.53, 41.97], [-4.89, 0.18, 41.91], [-10.82, 3.46, 41.86], [-7.57, 2.25, 41.81], [-4.8, 3.63, 41.8], [-1.91, 1.82, 41.62], [-6.87, 0.39, 40.52], [-0.9, 3.67, 40.52], [-11.83, 5.51, 39.42], [-8.93, 3.7, 39.24], [-6.16, 5.09, 39.22], [-2.92, 3.87, 39.17], [-8.84, 0.6, 39.12], [-5.6, 1.81, 39.07], [-2.83, 0.42, 39.06], [-11.86, 2.23, 38.88], [-4.89, 3.67, 37.78], [-10.86, 0.39, 37.78], [-9.85, 5.1, 36.68], [-6.95, 0.36, 36.5], [-4.19, 5.53, 36.49], [-0.94, 0.18, 36.43], [-6.86, 3.46, 36.38], [-3.62, 2.25, 36.33], [-0.85, 3.63, 36.32], [-9.88, 1.82, 36.15], [-2.92, 0.39, 35.04], [-8.87, 3.67, 35.04], [-7.87, 5.51, 33.94], [-5.04, 3.73, 33.96], [-2.3, 5.04, 33.65], [-10.9, 3.91, 33.64], [-4.88, 0.67, 33.59], [-1.6, 1.75, 33.62], [-10.8, 0.39, 33.72], [-7.85, 2.27, 33.39], [-0.95, 3.59, 32.31], [-6.89, 0.41, 32.26], [-5.75, 5.03, 31.3], [-3.12, 0.16, 31.2], [-0.46, 5.47, 30.77], [-9.04, 0.08, 31.23], [-2.85, 3.03, 30.8], [-11.58, 2.14, 30.95], [-8.83, 3.59, 30.95], [-6.02, 1.89, 30.39], [-10.72, 0.25, 29.75], [-4.8, 3.65, 29.84], [-3.61, 4.89, 28.45], [-0.79, 3.62, 28.4], [-10.1, 5.0, 28.52], [-10.47, 1.71, 28.14]], "relaxed_positions_A": [[-1.24, 3.28, 7.9], [-0.25, 0.0, 7.9], [-4.54, 6.56, 9.13], [-2.91, 3.28, 9.13], [-6.0, 3.28, 8.95], [-1.46, 6.55, 8.95], [-4.85, 2.09, 8.95], [-2.6, 1.18, 8.95], [-4.85, 4.46, 8.95], [-2.6, 5.37, 8.95], [-0.48, 6.56, 10.3], [-1.02, 3.28, 10.3], [-4.08, 6.56, 11.15], [-3.38, 3.28, 11.15], [-1.47, 3.28, 12.35], [-5.98, 6.56, 12.35], [-2.99, 6.56, 12.36], [-4.46, 3.28, 12.36], [-1.92, 5.34, 12.36], [-5.53, 4.49, 12.37], [-1.92, 1.21, 12.36], [-5.54, 2.06, 12.37], [-3.4, 3.28, 13.58], [-4.06, 6.56, 13.58], [-1.08, 3.28, 14.43], [-0.41, 6.56, 14.43], [-4.47, 6.56, 15.64], [-2.98, 3.28, 15.64], [-5.96, 3.28, 15.64], [-1.49, 6.56, 15.64], [-4.89, 2.07, 15.64], [-2.57, 1.21, 15.64], [-4.89, 4.49, 15.64], [-2.57, 5.34, 15.64], [-0.41, 0.0, 16.86], [-1.08, 3.28, 16.86], [-4.06, 6.56, 17.71], [-3.4, 3.28, 17.71], [-1.49, 3.28, 18.92], [-5.96, 6.56, 18.92], [-2.98, 6.56, 18.92], [-4.47, 3.28, 18.92], [-1.9, 5.34, 18.92], [-5.55, 4.49, 18.92], [-1.9, 1.21, 18.92], [-5.55, 2.07, 18.92], [-3.4, 3.28, 20.13], [-4.06, 6.56, 20.13], [-1.08, 3.28, 20.99], [-0.41, 6.56, 20.99], [-4.45, 0.01, 22.18], [-2.97, 3.28, 22.25], [-5.95, 3.28, 22.18], [-1.5, 0.01, 22.18], [-4.91, 2.05, 22.17], [-2.57, 1.21, 22.18], [-4.91, 4.51, 22.19], [-2.56, 5.35, 22.21], [-0.41, 0.03, 23.4], [-1.1, 3.27, 23.46], [-4.04, 0.06, 24.27], [-3.56, 3.24, 24.21], [-1.48, 3.32, 25.86], [-5.92, 0.01, 25.41], [-3.02, 0.03, 25.57], [-4.49, 3.29, 25.51], [-1.88, 5.41, 25.54], [-5.64, 4.48, 25.52], [-1.9, 1.22, 25.64], [-5.62, 2.09, 25.61], [-3.41, 3.42, 26.68], [-4.2, 6.48, 26.68], [-7.2, 3.28, 7.9], [-6.21, 0.0, 7.9], [-10.51, 6.56, 9.13], [-8.87, 3.28, 9.13], [-0.04, 3.28, 8.95], [-7.42, 6.55, 8.95], [-10.82, 2.09, 8.95], [-8.56, 1.18, 8.95], [-10.82, 4.46, 8.95], [-8.56, 5.37, 8.95], [-6.44, 6.56, 10.3], [-6.98, 3.28, 10.3], [-10.04, 6.56, 11.15], [-9.34, 3.28, 11.15], [-7.43, 3.28, 12.35], [-0.02, 6.56, 12.35], [-8.95, 6.56, 12.36], [-10.43, 3.28, 12.36], [-7.88, 5.34, 12.36], [-11.5, 4.49, 12.37], [-7.88, 1.21, 12.36], [-11.5, 2.06, 12.37], [-9.36, 3.28, 13.58], [-10.02, 6.56, 13.58], [-7.04, 3.28, 14.43], [-6.38, 6.56, 14.43], [-10.43, 6.56, 15.64], [-8.94, 3.28, 15.64], [-11.92, 3.28, 15.64], [-7.45, 6.56, 15.64], [-10.85, 2.07, 15.64], [-8.53, 1.21, 15.64], [-10.85, 4.49, 15.64], [-8.53, 5.34, 15.64], [-6.38, 0.0, 16.86], [-7.04, 3.28, 16.86], [-10.02, 6.56, 17.71], [-9.36, 3.28, 17.71], [-7.45, 3.28, 18.92], [-11.92, 6.56, 18.92], [-8.94, 6.56, 18.92], [-10.43, 3.28, 18.92], [-7.87, 5.34, 18.92], [-11.51, 4.49, 18.92], [-7.87, 1.21, 18.92], [-11.51, 2.07, 18.92], [-9.36, 3.28, 20.13], [-10.02, 6.56, 20.13], [-7.04, 3.28, 20.99], [-6.38, 6.56, 20.99], [-10.43, 0.01, 22.18], [-8.97, 3.28, 22.18], [-0.04, 3.28, 22.25], [-7.45, 6.56, 22.19], [-10.86, 2.08, 22.21], [-8.52, 1.22, 22.19], [-10.86, 4.5, 22.22], [-8.52, 5.34, 22.2], [-6.38, 0.02, 23.42], [-7.04, 3.27, 23.41], [-9.98, 0.03, 24.25], [-9.35, 3.27, 24.25], [-7.48, 3.29, 25.4], [-0.02, 6.57, 25.39], [-8.98, 6.57, 25.53], [-10.41, 3.31, 25.5], [-7.86, 5.38, 25.58], [-11.47, 4.54, 25.44], [-7.86, 1.21, 25.62], [-11.45, 2.06, 25.56], [-9.29, 3.34, 26.68], [-10.1, 6.55, 26.69], [-0.98, -0.12, 52.58], [-3.55, 2.21, 52.39], [-0.9, 3.35, 52.52], [-10.06, 2.37, 52.59], [-2.81, 0.34, 51.38], [-8.96, 3.55, 51.24], [-7.94, 5.4, 50.64], [-4.95, 3.41, 49.97], [-2.34, 4.84, 50.19], [-10.91, 3.93, 50.05], [-4.75, 0.35, 49.92], [-1.51, 1.65, 49.9], [-10.73, 0.4, 50.07], [-7.86, 2.2, 49.82], [-0.97, 3.58, 48.65], [-6.9, 0.2, 48.84], [-6.02, 4.92, 47.63], [-3.01, 0.23, 47.37], [-0.32, 5.4, 47.38], [-8.97, 0.03, 47.5], [-2.97, 3.32, 47.34], [-11.61, 2.11, 47.29], [-8.84, 3.5, 47.28], [-5.95, 1.69, 47.1], [-10.91, 0.25, 46.0], [-4.94, 3.53, 46.0], [-3.94, 5.38, 44.89], [-1.04, 3.57, 44.72], [-10.2, 4.95, 44.7], [-6.95, 3.74, 44.65], [-0.96, 0.46, 44.6], [-9.63, 1.67, 44.55], [-6.87, 0.28, 44.54], [-3.97, 2.1, 44.36], [-8.93, 3.53, 43.26], [-2.97, 0.25, 43.26], [-1.96, 4.97, 42.15], [-10.99, 0.22, 41.98], [-8.23, 5.4, 41.97], [-4.98, 0.04, 41.91], [-10.9, 3.32, 41.86], [-7.66, 2.11, 41.81], [-4.89, 3.5, 41.8], [-1.99, 1.69, 41.62], [-6.95, 0.25, 40.52], [-0.99, 3.53, 40.52], [-11.91, 5.38, 39.42], [-9.01, 3.57, 39.24], [-6.25, 4.95, 39.22], [-3.0, 3.74, 39.18], [-8.92, 0.46, 39.12], [-5.68, 1.67, 39.08], [-2.92, 0.28, 39.06], [-11.94, 2.1, 38.88], [-4.97, 3.53, 37.78], [-10.94, 0.25, 37.78], [-9.93, 4.97, 36.68], [-7.03, 0.22, 36.5], [-4.27, 5.4, 36.49], [-1.02, 0.04, 36.44], [-6.94, 3.32, 36.38], [-3.7, 2.11, 36.34], [-0.93, 3.5, 36.32], [-9.96, 1.69, 36.15], [-3.0, 0.25, 35.04], [-8.96, 3.53, 35.04], [-7.95, 5.38, 33.94], [-5.1, 3.58, 33.84], [-2.33, 4.95, 33.69], [-10.99, 3.73, 33.67], [-4.95, 0.52, 33.6], [-1.71, 1.66, 33.67], [-10.92, 0.25, 33.66], [-7.91, 2.15, 33.41], [-1.04, 3.46, 32.29], [-6.99, 0.29, 32.23], [-5.85, 4.99, 31.26], [-3.11, 0.06, 31.16], [-0.47, 5.29, 30.84], [-9.13, 0.0, 31.26], [-3.06, 3.01, 30.92], [-11.84, 1.92, 30.95], [-8.97, 3.39, 30.83], [-6.17, 1.84, 30.42], [-10.79, 0.12, 29.72], [-4.92, 3.61, 29.75], [-3.66, 4.92, 28.49], [-0.79, 3.48, 28.39], [-10.12, 4.96, 28.48], [-10.23, 1.72, 28.32]], "largest_force_eV_per_A": 0.061}, "notes_on_the_results": {"warnings": ["Ca₃AsN's bare levels, and so the dipole, are those of its partly filled plane, and may be far from a real surface's. So may the line-up, where the crystals hardly bond.", "The joined cell has rearranged, moving an atom of Ca in Ca₃AsN by 3.0 Å, and another search could end elsewhere."]}, "run_times": ["structure search with the learned potential PET-MAD and D3 (234 atoms): 1,639 s on 16 vCPUs (AMD EPYC).", "r²SCAN+rVV10 potentials and edges of a bulk crystal in our DFT code, 2 runs (12 to 20 atoms): 7 s each on 16 vCPUs (AMD EPYC).", "HSE06 band edges of a bulk crystal in our DFT code (12 atoms): 29 s on 16 vCPUs (Intel Xeon).", "HSE06 band edges of a bulk crystal in our DFT code (20 atoms): 8 s on 60 vCPUs (AMD EPYC).", "r²SCAN+rVV10 relaxation of a slab in our DFT code, 5 runs (90 to 234 atoms): 131 to 2,723 s each on 16 vCPUs (AMD EPYC).", "r²SCAN+rVV10 single point of a slab in our DFT code, 5 runs (90 to 234 atoms): 53 to 956 s each on 16 vCPUs (AMD EPYC, Intel Xeon)."]}